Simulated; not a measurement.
{"material": "P6₃/mmc BaAgP(10-10) on P-4m2 InGaAs₂(100) [zincblende (110)]", "family": "junctions of semiconductors and insulators", "design": {"substrate": "InGaAs2", "film": "BaAgP", "fit": 1}, "method": "One abrupt interface between two stoichiometric slabs in vacuum, at 0 K, with the film strained to the substrate. Indices are on the axes of each space group's standard setting. Each crystal was relaxed beforehand in r²SCAN+rVV10 in VASP. The learned potential PET-MAD ranked its faces and endings, and with D3 chose the arrangement, and but for magnetic metals and some other magnets set the film's thinning and inner displacements and each slab's far face, which DFT holds as they are. r²SCAN+rVV10 in our DFT code (PAW, 480 eV, dipole correction) relaxed up to 6 Å on each side of the interface, and the same atoms of each slab alone, for up to three pairs of endings. The values are those of the pair with the highest work of separation less the cost of its two cuts, which is the potential's less what the bare slabs gain in DFT. Band edges are those of the unstrained bulk crystals in HSE06, plus any spin–orbit shift from r²SCAN in VASP, lined up by the atoms' potentials in each slab's middle, and followed to the interface along any field there.", "check_against_measurements": {"summary": "The valence offsets were compared with published measurements on 103 pairs, whatever face was measured, and the conduction offsets on 40, many of them derived from measured gaps. They were 0.91 and 0.93 eV off (root mean square). Half of the valence offsets were within 0.38 eV, but 19 missed by over 1 eV, and the worst by 3.9 eV. Sorted afterwards, those with a face that is said to be made neutral by a partly filled plane, or with a warning of a field, did no better than predicting no change, and those with a gap of over 6 eV were about 1.2 eV off. The work and the dipole are unchecked. About a fifth of the library was added after this comparison: most of its magnets, ordered alloys and semimetals, every crystal of over 24 atoms, and those with Pr, Nd or a noble gas.", "properties": {"valence offset": {"bar": "missed, with a mean error in a change of 0.92 eV, against a bar of 0.35 and 1.76 for predicting no change", "least_change_taken_as_resolved": "0.95 eV"}, "conduction offset": {"bar": "missed, with a mean error in a change of 0.70 eV, against a bar of 0.35 and 1.42 for predicting no change", "least_change_taken_as_resolved": "0.95 eV"}}}, "warnings": ["Under this face, InGaAs₂'s ordered cell has planes with unlike shares of In and Ga, where a random alloy's are alike. So its bare levels and the values belong to this ordering and ending, and needn't be the alloy's.", "InGaAs₂ is a small ordered cell, which stands for a crystal whose mixed atoms are usually disordered. Its gap and band edges may differ from a random one's by a few tenths of an eV.", "Nothing tests how far the two crystals would react in time, or whether this interface could be grown. Other faces, endings or oxygen contents can give very different values."], "caution": "Some of these results are doubtful; see the notes after them.", "substrate": {"formula": "InGaAs2", "space_group": "P-4m2", "lattice_lengths_A": [4.129, 4.129, 5.929], "face": "(100)", "cells_in_the_ending": 1, "outer_planes_before_relaxing": "GaAs, InAs at 2.1 Å", "on_the_relaxed_bare_face": "each element's outermost atom lies at a depth of 0.0 Å for As, 0.8 Å for Ga and 2.2 Å for In", "hse06_gap_eV": 0.56, "r2scan_rvv10_gap_without_spin_orbit_coupling_eV": 0.33, "spin_orbit_coupling_included": true, "bare_ionisation_energy_eV": 5.18, "bare_electron_affinity_eV": 4.62}, "film": {"formula": "BaAgP", "space_group": "P6_3/mmc", "lattice_lengths_A": [4.484, 4.484, 8.865], "face": "(10-10)", "cells_in_the_ending": 1, "outer_planes_before_relaxing": "Ag, P at 1.3 Å, Ba₂ at 2.6 Å", "on_the_relaxed_bare_face": "each element's outermost atom lies at a depth of 0.0 Å for Ag, 0.9 Å for P and 2.2 Å for Ba", "note": "The lattice lengths are the unstrained crystal's, and the bare levels the strained film's.", "hse06_gap_eV": 0.73, "r2scan_rvv10_gap_without_spin_orbit_coupling_eV": 0.39, "spin_orbit_coupling_included": true, "bare_ionisation_energy_eV": 3.69, "bare_electron_affinity_eV": 2.95}, "fit": "3 cells of BaAgP(10-10) on 5 of InGaAs₂(100), with [1-21-3] along [02-1], in 122.4 Å² and 228 atoms; the film is strained by +3.2% and −0.6% in the plane and −0.6% along its normal", "values": {"valence_offset_eV": 0.67, "conduction_offset_eV": 0.85, "work_of_separation_J_per_m2": 0.74, "shortest_distance_across_A": 2.36, "interface_dipole_eV": -0.82, "alignment": "a broken gap (type III), with the lower conduction edge in InGaAs₂ and the higher valence edge in BaAgP"}, "standard_errors": {"valence_offset_eV": 0.2, "conduction_offset_eV": 0.2, "interface_dipole_eV": 0.2}, "definitions": {"valence_offset_eV": "The film's valence edge less the substrate's.", "conduction_offset_eV": "The film's conduction edge less the substrate's.", "work_of_separation_J_per_m2": "The energy to part the interface into two relaxed slabs, with the film still strained.", "shortest_distance_across_A": "The shortest distance between an atom of the substrate and one of the film.", "interface_dipole_eV": "How far joining raises the film's levels against the substrate's, from where a common vacuum level puts them.", "standard_errors": "Rough allowances for tied endings, a field in a slab, charge in r²SCAN's bands or a semimetal's gap on the k-mesh. They aren't statistical, and leave out the method's own error."}, "search": ["the learned potential PET-MAD, with D3's dispersion, relaxed 32 placings of 2 pairs of endings, and has a work of separation of 0.76 J/m² for this one", "InGaAs₂ ends, before relaxing and in one cell of its face, in GaAs, InAs at 2.1 Å", "BaAgP ends, before relaxing and in one cell of its face, in Ag, P at 1.3 Å, Ba₂ at 2.6 Å", "InGaAs₂'s indices are on its ordered cell's axes, and its (100) is the (110) face of its parent zincblende"], "other_endings": ["in the same DFT with InGaAs₂ ending in InAs, GaAs at 2.1 Å, which ranks 0.14 J/m² behind: valence offset +0.58 eV, conduction offset +0.76 eV, dipole −0.67 eV and work of separation 0.60 J/m², with a bare ionisation energy of 4.94 eV for InGaAs₂ and Ag–As nearest across (its joined cell's furthest atom, of P, moved 0.79 Å; less sure, for charge in r²SCAN's own bands)"], "bonding": "shortest distance across 2.36 Å (P–As, the film's atom first); contacts within 1.17 times their covalent radii and 0.7 Å of both atoms' shortest: P–As 0.8 per nm² at 2.36 Å, P–Ga 1.6 per nm² at 2.37–2.46 Å, Ag–As 3.3 per nm² at 2.50–3.07 Å, Ag–Ga 0.8 per nm² at 2.69 Å, Ag–In 1.6 per nm² at 2.80–3.09 Å, Ba–As 4.1 per nm² at 3.29–3.84 Å, Ba–Ga 0.8 per nm² at 3.29 Å", "structure": {"cell_A": [[-8.257, 5.929, 0.0], [-4.129, -11.858, 0.0], [0.0, 0.0, 61.44]], "symbols": "In As Ga As In As Ga As In As Ga As In As Ga As In As Ga As In As Ga As In As Ga As In As Ga As In As Ga As In As Ga As In As Ga As In As Ga As In As Ga As In As Ga As In As Ga As In As Ga As In As Ga As In As Ga As In As Ga As In As Ga As In As Ga As In As Ga As In As Ga As In As Ga As In As Ga As In As Ga As In As Ga As In As Ga As In As Ga As In As Ga As Ag P Ba Ba Ag P Ag P Ba Ba Ag P Ag P Ba Ba Ag P Ag P Ba Ba Ag P Ag P Ba Ba Ag P Ag P Ba Ba P Ag Ag P Ba Ba Ag P Ag P Ba Ba Ag P Ag P Ba Ba Ag P Ag P Ba Ba Ag P Ag P Ba Ba Ag P Ag P Ba Ba P Ag Ag P Ba Ba Ag P Ag P Ba Ba Ag P Ag P Ba Ba Ag P Ag P Ba Ba Ag P Ag P Ba Ba Ag P Ag P Ba Ba P Ag", "substrate_atoms": 120, "positions_from_the_learned_potential_A": [[-8.26, -6.35, 7.56], [-6.2, -1.83, 6.92], [-6.19, -2.95, 9.12], [-8.26, -4.32, 9.17], [-8.26, -5.93, 11.26], [-6.19, -1.62, 11.24], [-6.19, -2.96, 13.31], [-8.26, -4.33, 13.31], [-8.26, -5.93, 15.37], [-6.19, -1.6, 15.37], [-6.19, -2.96, 17.44], [-8.26, -4.33, 17.44], [-8.26, -5.93, 19.5], [-6.19, -1.6, 19.5], [-6.19, -2.96, 21.57], [-8.26, -4.33, 21.57], [-8.26, -5.93, 23.63], [-6.19, -1.6, 23.63], [-6.16, -2.92, 25.72], [-8.23, -4.29, 25.65], [-8.19, -6.12, 27.47], [-6.2, -1.65, 27.89], [-6.27, -3.36, 29.77], [-8.22, -4.87, 29.7], [-8.26, -0.42, 7.56], [-6.2, 4.1, 6.92], [-6.19, 2.98, 9.12], [-8.26, 1.6, 9.17], [-8.26, -0.01, 11.26], [-6.19, 4.31, 11.24], [-6.19, 2.96, 13.31], [-8.26, 1.6, 13.31], [-8.26, 0.0, 15.37], [-6.19, 4.33, 15.37], [-6.19, 2.96, 17.44], [-8.26, 1.6, 17.44], [-8.26, 0.0, 19.5], [-6.19, 4.33, 19.5], [-6.19, 2.96, 21.57], [-8.26, 1.6, 21.57], [-8.26, 0.0, 23.63], [-6.19, 4.33, 23.63], [-6.26, 2.91, 25.61], [-8.28, 1.54, 25.77], [-8.18, 0.1, 28.01], [-6.27, 4.34, 27.61], [-6.35, 2.72, 29.38], [-8.36, 1.67, 30.24], [-4.13, -6.35, 7.56], [-2.07, -1.83, 6.92], [-2.06, -2.95, 9.12], [-4.13, -4.32, 9.17], [-4.13, -5.93, 11.26], [-2.06, -1.62, 11.24], [-2.06, -2.96, 13.31], [-4.13, -4.33, 13.31], [-4.13, -5.93, 15.37], [-2.06, -1.6, 15.37], [-2.06, -2.96, 17.44], [-4.13, -4.33, 17.44], [-4.13, -5.93, 19.5], [-2.06, -1.6, 19.5], [-2.06, -2.96, 21.57], [-4.13, -4.33, 21.57], [-4.13, -5.93, 23.63], [-2.06, -1.6, 23.63], [-2.06, -2.97, 25.69], [-4.12, -4.34, 25.75], [-4.14, -5.95, 27.82], [-2.14, -1.61, 27.8], [-2.25, -2.97, 29.92], [-4.13, -4.62, 30.07], [-4.13, -0.42, 7.56], [-6.2, -7.76, 6.92], [-6.19, -8.88, 9.12], [-4.13, 1.6, 9.17], [-4.13, -0.01, 11.26], [-6.19, -7.55, 11.24], [-6.19, -8.89, 13.31], [-4.13, 1.6, 13.31], [-4.13, 0.0, 15.37], [-6.19, -7.53, 15.37], [-6.19, -8.89, 17.44], [-4.13, 1.6, 17.44], [-4.13, 0.0, 19.5], [-6.19, -7.53, 19.5], [-6.19, -8.89, 21.57], [-4.13, 1.6, 21.57], [-4.13, 0.0, 23.63], [-6.19, -7.53, 23.63], [-6.2, -8.97, 25.62], [-4.17, 1.57, 25.74], [-4.16, 0.09, 27.91], [-6.13, -7.64, 27.66], [-6.51, -8.15, 30.05], [-4.33, 1.7, 30.14], [-8.26, 5.51, 7.56], [-10.33, -1.83, 6.92], [-10.32, -2.95, 9.12], [-4.13, -10.25, 9.17], [-8.26, 5.92, 11.26], [-10.32, -1.62, 11.24], [-10.32, -2.96, 13.31], [-4.13, -10.26, 13.31], [0.0, 0.0, 15.37], [-10.32, -1.6, 15.37], [-10.32, -2.96, 17.44], [-4.13, -10.26, 17.44], [0.0, 0.0, 19.5], [-10.32, -1.6, 19.5], [-10.32, -2.96, 21.57], [-4.13, -10.26, 21.57], [0.0, 0.0, 23.63], [-10.32, -1.6, 23.63], [-10.29, -2.95, 25.66], [-4.1, -10.26, 25.73], [-0.05, 0.03, 27.81], [-10.23, -1.53, 27.69], [-10.07, -3.37, 29.21], [-4.1, -9.74, 30.05], [-5.23, -6.55, 54.52], [-3.16, -5.57, 53.6], [-10.38, -6.51, 52.26], [-4.22, -8.56, 52.26], [-7.31, -7.53, 51.03], [-1.11, 0.37, 51.05], [-11.43, -4.57, 49.72], [-5.24, -6.54, 49.77], [-8.33, -5.56, 48.45], [-10.4, -1.6, 48.45], [-5.24, -6.55, 47.16], [-11.43, -4.57, 47.16], [-9.37, -3.58, 45.87], [-3.17, -5.56, 45.88], [-10.4, -6.55, 44.59], [-4.21, -8.52, 44.59], [-7.3, -7.53, 43.3], [-1.11, 0.37, 43.3], [-11.43, -4.57, 42.02], [-5.24, -6.55, 42.02], [-8.33, -5.56, 40.73], [-10.4, -1.6, 40.73], [-5.24, -6.55, 39.44], [-11.43, -4.57, 39.44], [-9.37, -3.58, 38.16], [-3.17, -5.56, 38.16], [-10.4, -6.55, 36.87], [-4.21, -8.52, 36.87], [-7.29, -7.56, 35.61], [-1.1, 0.34, 35.55], [-11.43, -4.5, 34.49], [-5.27, -6.54, 34.35], [-8.17, -5.88, 32.86], [-2.75, -6.68, 32.4], [-11.21, -4.16, 32.08], [-9.09, -2.98, 31.7], [-5.23, 3.33, 54.52], [-7.29, -7.54, 53.6], [-2.12, -2.56, 52.26], [-4.22, 1.32, 52.26], [-7.31, 2.35, 51.03], [-5.24, -1.6, 51.05], [-3.17, -0.62, 49.72], [-5.24, 3.34, 49.77], [-8.33, 4.32, 48.45], [-6.27, -9.51, 48.45], [-5.24, 3.34, 47.16], [-3.17, -0.62, 47.16], [-1.11, 0.37, 45.87], [-7.3, -7.53, 45.88], [-2.14, -2.59, 44.59], [-4.21, 1.36, 44.59], [-7.3, 2.35, 43.3], [-5.24, -1.61, 43.3], [-3.17, -0.62, 42.02], [-5.24, 3.34, 42.02], [-8.33, 4.32, 40.73], [-6.27, -9.51, 40.73], [-5.24, 3.34, 39.44], [-3.17, -0.62, 39.44], [-1.11, 0.37, 38.16], [-7.3, -7.53, 38.16], [-2.14, -2.59, 36.87], [-4.21, 1.36, 36.87], [-7.33, 2.38, 35.63], [-5.3, -1.5, 35.54], [-3.15, -0.68, 34.34], [-5.21, 3.35, 34.34], [-8.2, 4.26, 32.94], [-6.24, -9.59, 32.98], [-2.73, -1.29, 31.71], [-1.5, 0.13, 30.2], [-9.36, 1.36, 54.52], [-7.29, 2.34, 53.6], [-6.25, -4.54, 52.26], [-8.35, -0.65, 52.26], [-3.18, -5.56, 51.03], [-9.36, -3.58, 51.05], [-7.3, -2.59, 49.72], [-9.37, 1.36, 49.77], [-4.2, -3.58, 48.45], [-6.27, 0.37, 48.45], [-9.37, 1.36, 47.16], [-7.3, -2.59, 47.16], [-5.24, -1.6, 45.87], [-7.3, 2.35, 45.88], [-6.27, -4.57, 44.59], [-8.33, -0.62, 44.59], [-3.17, -5.56, 43.3], [-9.37, -3.58, 43.3], [-7.3, -2.59, 42.02], [-9.36, 1.36, 42.02], [-4.2, -3.58, 40.73], [-6.27, 0.37, 40.73], [-9.37, 1.36, 39.44], [-7.3, -2.59, 39.44], [-5.24, -1.6, 38.16], [-7.3, 2.35, 38.16], [-6.27, -4.57, 36.87], [-8.33, -0.62, 36.87], [-3.15, -5.59, 35.59], [-9.3, -3.7, 35.58], [-7.51, -2.6, 34.22], [-9.4, 1.4, 34.35], [-4.35, -3.51, 33.14], [-6.46, 0.68, 32.97], [-6.84, -2.16, 31.78], [-4.96, -0.88, 30.63]], "relaxed_positions_A": [[-8.26, -6.35, 7.56], [-6.2, -1.83, 6.92], [-6.19, -2.95, 9.12], [-8.26, -4.32, 9.17], [-8.26, -5.93, 11.26], [-6.19, -1.62, 11.24], [-6.19, -2.96, 13.31], [-8.26, -4.33, 13.31], [-8.26, -5.93, 15.37], [-6.19, -1.6, 15.37], [-6.19, -2.96, 17.44], [-8.26, -4.33, 17.44], [-8.26, -5.93, 19.5], [-6.19, -1.6, 19.5], [-6.19, -2.96, 21.57], [-8.26, -4.33, 21.57], [-8.26, -5.93, 23.63], [-6.19, -1.6, 23.63], [-6.17, -2.92, 25.73], [-8.23, -4.29, 25.65], [-8.19, -6.12, 27.49], [-6.17, -1.67, 27.88], [-6.27, -3.35, 29.79], [-8.19, -4.91, 29.75], [-8.26, -0.42, 7.56], [-6.2, 4.1, 6.92], [-6.19, 2.98, 9.12], [-8.26, 1.6, 9.17], [-8.26, -0.01, 11.26], [-6.19, 4.31, 11.24], [-6.19, 2.96, 13.31], [-8.26, 1.6, 13.31], [-8.26, 0.0, 15.37], [-6.19, 4.33, 15.37], [-6.19, 2.96, 17.44], [-8.26, 1.6, 17.44], [-8.26, 0.0, 19.5], [-6.19, 4.33, 19.5], [-6.19, 2.96, 21.57], [-8.26, 1.6, 21.57], [-8.26, 0.0, 23.63], [-6.19, 4.33, 23.63], [-6.27, 2.9, 25.61], [-8.29, 1.53, 25.78], [-8.16, 0.07, 28.01], [-6.27, 4.35, 27.59], [-6.36, 2.7, 29.35], [-8.37, 1.65, 30.22], [-4.13, -6.35, 7.56], [-2.07, -1.83, 6.92], [-2.06, -2.95, 9.12], [-4.13, -4.32, 9.17], [-4.13, -5.93, 11.26], [-2.06, -1.62, 11.24], [-2.06, -2.96, 13.31], [-4.13, -4.33, 13.31], [-4.13, -5.93, 15.37], [-2.06, -1.6, 15.37], [-2.06, -2.96, 17.44], [-4.13, -4.33, 17.44], [-4.13, -5.93, 19.5], [-2.06, -1.6, 19.5], [-2.06, -2.96, 21.57], [-4.13, -4.33, 21.57], [-4.13, -5.93, 23.63], [-2.06, -1.6, 23.63], [-2.07, -2.96, 25.71], [-4.12, -4.34, 25.74], [-4.14, -5.95, 27.83], [-2.13, -1.6, 27.81], [-2.24, -2.97, 29.92], [-4.13, -4.62, 30.06], [-4.13, -0.42, 7.56], [-6.2, -7.76, 6.92], [-6.19, -8.88, 9.12], [-4.13, 1.6, 9.17], [-4.13, -0.01, 11.26], [-6.19, -7.55, 11.24], [-6.19, -8.89, 13.31], [-4.13, 1.6, 13.31], [-4.13, 0.0, 15.37], [-6.19, -7.53, 15.37], [-6.19, -8.89, 17.44], [-4.13, 1.6, 17.44], [-4.13, 0.0, 19.5], [-6.19, -7.53, 19.5], [-6.19, -8.89, 21.57], [-4.13, 1.6, 21.57], [-4.13, 0.0, 23.63], [-6.19, -7.53, 23.63], [-6.2, -8.97, 25.63], [-4.17, 1.57, 25.74], [-4.16, 0.09, 27.93], [-6.12, -7.65, 27.65], [-6.52, -8.14, 30.06], [-4.32, 1.72, 30.12], [-8.26, 5.51, 7.56], [-10.33, -1.83, 6.92], [-10.32, -2.95, 9.12], [-4.13, -10.25, 9.17], [-8.26, 5.92, 11.26], [-10.32, -1.62, 11.24], [-10.32, -2.96, 13.31], [-4.13, -10.26, 13.31], [0.0, 0.0, 15.37], [-10.32, -1.6, 15.37], [-10.32, -2.96, 17.44], [-4.13, -10.26, 17.44], [0.0, 0.0, 19.5], [-10.32, -1.6, 19.5], [-10.32, -2.96, 21.57], [-4.13, -10.26, 21.57], [0.0, 0.0, 23.63], [-10.32, -1.6, 23.63], [-10.29, -2.95, 25.67], [-4.11, -10.26, 25.73], [-0.03, 0.05, 27.85], [-10.23, -1.53, 27.7], [-10.03, -3.41, 29.22], [-4.07, -9.73, 30.03], [-5.25, -6.53, 54.53], [-3.18, -5.55, 53.61], [-10.4, -6.49, 52.27], [-4.24, -8.54, 52.27], [-7.32, -7.51, 51.04], [-1.12, 0.39, 51.06], [-11.44, -4.55, 49.73], [-5.25, -6.52, 49.78], [-8.35, -5.54, 48.46], [-10.41, -1.59, 48.46], [-5.25, -6.53, 47.17], [-11.44, -4.55, 47.17], [-9.38, -3.56, 45.88], [-3.19, -5.54, 45.89], [-10.41, -6.53, 44.6], [-4.22, -8.5, 44.6], [-7.32, -7.51, 43.31], [-1.12, 0.39, 43.31], [-11.45, -4.55, 42.03], [-5.25, -6.53, 42.03], [-8.35, -5.54, 40.74], [-10.41, -1.59, 40.74], [-5.25, -6.53, 39.46], [-11.44, -4.55, 39.45], [-9.38, -3.56, 38.17], [-3.19, -5.54, 38.17], [-10.41, -6.53, 36.88], [-4.22, -8.5, 36.88], [-7.31, -7.55, 35.63], [-1.11, 0.36, 35.54], [-11.43, -4.49, 34.49], [-5.3, -6.52, 34.36], [-8.19, -5.85, 32.93], [-2.79, -6.68, 32.43], [-11.19, -4.06, 32.09], [-9.04, -2.92, 31.67], [-5.25, 3.35, 54.53], [-7.31, -7.52, 53.61], [-2.14, -2.54, 52.27], [-4.24, 1.34, 52.27], [-7.32, 2.37, 51.04], [-5.25, -1.58, 51.06], [-3.18, -0.6, 49.73], [-5.25, 3.36, 49.78], [-8.35, 4.34, 48.46], [-6.28, -9.49, 48.46], [-5.25, 3.36, 47.17], [-3.19, -0.6, 47.17], [-1.12, 0.39, 45.88], [-7.31, -7.51, 45.89], [-2.15, -2.57, 44.6], [-4.22, 1.38, 44.6], [-7.32, 2.37, 43.31], [-5.25, -1.59, 43.31], [-3.19, -0.6, 42.03], [-5.25, 3.36, 42.03], [-8.35, 4.34, 40.74], [-6.28, -9.49, 40.74], [-5.25, 3.36, 39.46], [-3.19, -0.6, 39.45], [-1.12, 0.39, 38.17], [-7.31, -7.51, 38.17], [-2.15, -2.57, 36.88], [-4.22, 1.38, 36.88], [-7.35, 2.41, 35.66], [-5.33, -1.49, 35.52], [-3.16, -0.67, 34.37], [-5.22, 3.34, 34.35], [-8.14, 4.29, 32.98], [-6.28, -9.56, 33.01], [-2.62, -1.33, 31.71], [-1.49, 0.18, 30.23], [-9.37, 1.38, 54.53], [-7.31, 2.36, 53.61], [-6.27, -4.52, 52.27], [-8.37, -0.63, 52.27], [-3.19, -5.54, 51.04], [-9.38, -3.56, 51.06], [-7.31, -2.57, 49.73], [-9.38, 1.38, 49.78], [-4.22, -3.56, 48.46], [-6.28, 0.39, 48.46], [-9.38, 1.38, 47.17], [-7.32, -2.57, 47.17], [-5.25, -1.58, 45.88], [-7.31, 2.37, 45.89], [-6.28, -4.55, 44.6], [-8.35, -0.6, 44.6], [-3.19, -5.54, 43.31], [-9.38, -3.56, 43.31], [-7.32, -2.57, 42.03], [-9.38, 1.38, 42.03], [-4.22, -3.56, 40.74], [-6.28, 0.39, 40.74], [-9.38, 1.38, 39.46], [-7.32, -2.57, 39.45], [-5.25, -1.58, 38.17], [-7.31, 2.37, 38.17], [-6.28, -4.55, 36.88], [-8.35, -0.6, 36.88], [-3.19, -5.55, 35.6], [-9.29, -3.69, 35.56], [-7.5, -2.59, 34.18], [-9.44, 1.44, 34.36], [-4.36, -3.49, 33.14], [-6.56, 0.72, 33.03], [-6.83, -2.07, 31.7], [-4.84, -0.8, 30.81]], "largest_force_eV_per_A": 0.018}, "notes_on_the_results": {"warnings": ["In r²SCAN's narrower gaps the two crystals' bands overlap, so charge that passes between them may make the offsets too small.", "The joined cell has rearranged, moving an atom of Ag in BaAgP by 1.4 Å, and another search could end elsewhere.", "The crystals have begun to react or mix, and the values include that. These atoms have lost at least half of their shortest bonds to their own crystal, and are bonded to the other: 1 Ag of BaAgP (from P to As)."]}, "run_times": ["structure search with the learned potential PET-MAD and D3 (228 atoms): 528 s on 16 vCPUs (AMD EPYC).", "r²SCAN+rVV10 potentials and edges of a bulk crystal in our DFT code, 2 runs (4 to 6 atoms): 6 to 8 s each on 16 vCPUs (AMD EPYC).", "HSE06 band edges of a bulk crystal in our DFT code, 2 runs (4 to 6 atoms): 7 to 8 s each on 16 vCPUs (AMD EPYC).", "r²SCAN+rVV10 relaxation of a slab in our DFT code, 5 runs (108 to 228 atoms): 88 to 1,611 s each on 16 vCPUs (AMD EPYC, Intel Xeon).", "r²SCAN+rVV10 single point of a slab in our DFT code, 5 runs (108 to 228 atoms): 94 to 479 s each on 16 vCPUs (AMD EPYC, Intel Xeon)."]}